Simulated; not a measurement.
{"material": "amorphous Si₅₆Y₄₄ oxide", "family": "silicate, aluminate and oxynitride glasses", "design": {"Al": 0, "Mg": 0, "Sr": 0, "La": 0, "Y": 44, "Sc": 0, "Ta": 0, "Ti": 0, "nitrogen": 0}, "nominal_atomic_percent": {"Si": 20.14, "Y": 15.83, "O": 64.03}, "method": "One small cell of this glass, which a learned potential quenched from the melt. r²SCAN in the DFT code relaxed the atoms without spin, in a cell whose volume the potential had set, and HSE06 was run on the result. A gap lies between a cell's highest filled and lowest empty levels at Γ, so tail and defect states count. The formation energy is from the elements' crystals and O₂ and N₂ molecules, with no correction. The quench is many orders of magnitude faster than any real melt's, and the glass has no hydrogen or pores, so a deposited film may be denser or lighter. This composition may crystallise or unmix when it is really melted.", "check_against_measurements": "None of these values has been checked against measurements.", "atoms_in_the_cell": {"O": 53, "Si": 16, "Y": 14}, "shows_crystalline_order": false, "formation_energy_ev_per_atom": -3.329, "r2scan_gap_ev": 4.251, "hse06_gap_ev": 5.313, "relaxation": {"converged": true, "steps": 5, "energy_change_ev": -0.102, "largest_force_left_ev_per_angstrom": 0.046}, "structure_from_the_learned_potential": {"cubic_cell_side_angstrom": 10.444, "positions_angstrom": {"O": [[2.685, 3.851, 8.473], [6.124, 2.416, 5.494], [4.878, 0.19, 5.683], [1.775, 8.797, 1.597], [7.34, 8.509, 1.022], [10.048, 7.245, 1.329], [8.038, 7.965, 3.384], [0.886, 6.778, 6.174], [9.949, 5.426, 8.053], [5.718, 6.36, 4.082], [5.906, 9.058, 9.004], [2.873, 5.977, 4.495], [7.904, 0.732, 10.251], [7.487, 4.068, 8.075], [6.198, 1.883, 1.66], [3.436, 9.174, 8.079], [0.804, 7.448, 3.72], [0.384, 3.291, 3.838], [9.083, 5.425, 3.536], [9.811, 2.835, 9.479], [0.735, 10.002, 7.369], [2.174, 1.181, 9.063], [8.785, 10.316, 2.245], [5.345, 7.862, 6.671], [8.469, 10.207, 7.69], [7.976, 5.858, 6.328], [4.145, 7.887, 2.442], [10.006, 9.724, 10.252], [2.089, 3.687, 5.9], [10.101, 4.175, 1.419], [6.329, 9.934, 3.287], [4.345, 2.479, 9.933], [9.513, 1.452, 6.22], [2.006, 6.178, 1.62], [3.811, 2.06, 6.866], [1.307, 7.253, 8.878], [3.558, 10.345, 3.075], [5.867, 3.835, 3.264], [9.437, 7.834, 7.513], [2.745, 8.523, 5.246], [1.76, 3.263, 0.253], [1.523, 1.29, 4.805], [3.769, 9.855, 0.47], [6.119, 1.365, 7.992], [9.61, 9.568, 5.204], [7.146, 4.441, 0.998], [4.341, 5.123, 0.6], [8.371, 2.943, 2.95], [3.207, 3.015, 3.584], [4.397, 6.774, 8.956], [10.277, 1.559, 1.245], [7.616, 6.374, 9.134], [4.63, 4.551, 6.883]], "Si": [[0.261, 6.861, 7.721], [9.729, 10.287, 6.683], [3.391, 9.229, 1.927], [1.945, 7.168, 4.933], [2.79, 2.55, 9.583], [0.14, 2.966, 0.404], [6.883, 3.283, 2.12], [1.902, 2.855, 4.49], [1.016, 7.376, 2.052], [5.377, 1.48, 6.579], [3.32, 3.645, 6.955], [9.639, 4.038, 2.975], [7.523, 9.221, 2.492], [8.302, 5.492, 7.902], [4.776, 8.187, 8.15], [9.234, 0.38, 0.692]], "Y": [[5.536, 0.622, 10.135], [1.749, 9.555, 9.558], [4.105, 5.539, 2.746], [2.641, 10.422, 6.364], [8.343, 1.977, 8.165], [8.141, 6.438, 1.666], [4.982, 1.476, 3.541], [5.763, 4.942, 9.486], [2.595, 5.756, 9.998], [8.067, 8.678, 9.193], [6.233, 4.761, 5.382], [9.193, 7.31, 5.078], [5.015, 8.407, 4.577], [9.843, 1.065, 4.054]]}}, "structure_relaxed_by_dft": {"cubic_cell_side_angstrom": 10.444, "positions_angstrom": {"O": [[2.692, 3.833, 8.499], [6.09, 2.421, 5.507], [4.874, 0.178, 5.682], [1.768, 8.791, 1.595], [7.337, 8.518, 1.027], [10.063, 7.213, 1.316], [8.04, 7.973, 3.388], [0.883, 6.785, 6.17], [9.955, 5.445, 8.058], [5.699, 6.341, 4.066], [5.907, 9.043, 9.004], [2.87, 5.949, 4.521], [7.925, 0.751, 10.239], [7.495, 4.071, 8.052], [6.21, 1.891, 1.66], [3.45, 9.187, 8.066], [0.807, 7.423, 3.716], [0.375, 3.325, 3.849], [9.07, 5.437, 3.51], [9.83, 2.859, 9.472], [0.735, 10.021, 7.361], [2.106, 1.185, 9.12], [8.783, 10.329, 2.247], [5.356, 7.837, 6.671], [8.485, 10.225, 7.691], [7.981, 5.878, 6.319], [4.11, 7.875, 2.468], [9.998, 9.707, 10.256], [2.081, 3.67, 5.935], [10.101, 4.166, 1.415], [6.336, 9.941, 3.279], [4.331, 2.43, 9.958], [9.509, 1.46, 6.204], [2.025, 6.167, 1.632], [3.806, 2.037, 6.897], [1.313, 7.266, 8.867], [3.584, 10.357, 3.06], [5.872, 3.823, 3.275], [9.44, 7.853, 7.473], [2.747, 8.514, 5.223], [1.771, 3.268, 0.278], [1.532, 1.312, 4.758], [3.764, 9.82, 0.46], [6.126, 1.35, 7.998], [9.628, 9.582, 5.197], [7.164, 4.453, 1.013], [4.343, 5.095, 0.579], [8.382, 2.939, 2.958], [3.2, 3.089, 3.595], [4.381, 6.784, 8.96], [10.292, 1.55, 1.228], [7.616, 6.383, 9.104], [4.618, 4.547, 6.92]], "Si": [[0.259, 6.882, 7.719], [9.736, 10.299, 6.68], [3.39, 9.222, 1.934], [1.951, 7.147, 4.932], [2.777, 2.534, 9.604], [0.15, 2.963, 0.398], [6.879, 3.293, 2.12], [1.898, 2.89, 4.5], [1.025, 7.365, 2.047], [5.369, 1.459, 6.583], [3.322, 3.62, 6.982], [9.636, 4.047, 2.968], [7.53, 9.229, 2.489], [8.31, 5.485, 7.887], [4.776, 8.186, 8.136], [9.241, 0.371, 0.691]], "Y": [[5.534, 0.589, 10.139], [1.757, 9.548, 9.568], [4.072, 5.504, 2.753], [2.634, 10.398, 6.347], [8.342, 1.983, 8.179], [8.142, 6.463, 1.66], [4.98, 1.505, 3.554], [5.74, 4.972, 9.452], [2.592, 5.738, 10.006], [8.07, 8.693, 9.168], [6.219, 4.776, 5.404], [9.22, 7.318, 5.069], [5.014, 8.393, 4.569], [9.849, 1.086, 4.056]]}}, "run_times": ["a learned potential's quench at 7 K/ps in LAMMPS, 4 melts to a run, 4 runs (403 atoms): 3,274 to 4,051 s each on 4 vCPUs (AMD EPYC).", "a learned potential's quench of 6 small cells in LAMMPS (78 atoms): 180 s on 4 vCPUs (AMD EPYC).", "r²SCAN relaxation, 6 runs (78 to 83 atoms): 26 to 98 s each on 16 vCPUs (Intel Xeon).", "r²SCAN single point, 6 runs (78 to 83 atoms): 7 to 13 s each on 16 vCPUs (Intel Xeon).", "HSE06 single point, 6 runs (78 to 83 atoms): 17 to 42 s each on 16 vCPUs (Intel Xeon)."]}